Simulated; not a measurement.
{"property": "nucleation of a metal on a surface: a small cluster, flat against heaped", "metal": "Au", "atoms": 2, "substrate": "bare ZrN(100)", "series": ["Au clusters on bare ZrN(100), by the number of atoms", "Clusters of 2 atoms on bare ZrN(100), by the metal", "Clusters of 2 Au atoms, by the substrate"], "slab": "The slab was cut from the bulk crystal, with 4 atomic layers. The lowest 2 are held at the bulk's places. Its cell has 104 atoms. ", "method": "Plane-wave PAW DFT, with a dipole correction, a 3×3 k-mesh and 0.15 eV of Gaussian smearing, from which the energies are extrapolated to none. r²SCAN+rVV10 (cutoff 510 eV) chose the structures. RPBE (510 eV) and PBEsol (510 eV) relaxed those again wherever they give a value, with no wider search. All are on r²SCAN+rVV10's lattice. In the DFT code each final energy had a search for lower electronic states with collinear spins, which doesn't try every magnetic order. There is no spin–orbit, zero-point or thermal term, and no vibrations were calculated. The free atom is in each method's lowest state, which needn't be the real atom's.", "search": "The learned potentials PET-MAD-S v1.6.0 and PET-OMat-S v1.0.0 (with D3) and a third one relaxed 350 random, grown and altered starts, and any that split or came within 4.3 Å of its periodic image was dropped. r²SCAN+rVV10 at 450 eV on a 2×2 k-mesh shifted off Γ began to relax 11 of their low structures, and went on with 4, of which 3 had the full settings. A potential also chose some of the relaxations' steps, but every structure here ends on DFT's own forces (at most 0.06 eV/Å, or 0.08 in the other relaxed methods).", "definitions": "A cluster is heaped if an atom sits on top of others, or stands over 1.2 Å above one and clearly further from the slab, so an upright one counts. Any other is called flat, and can be tilted, puckered or even three-dimensional. Either may be a saddle. One under which a bond of the slab has parted counts apart, as reacted. Reactions, alloying and defects weren't searched for. But for their difference, the energies are of the lower of flat and heaped, and a positive binding is a gain.", "known_errors": "This method missed our own marks against measurements. In r²SCAN+rVV10, dimers' binding on metals had a median error of 47% (0.09 eV; always guessing the measured median gives 34%), too strong in 6 of 14, with the right sign in 10 of 11 changes over 0.1 eV. Lone atoms' binding, nearly all on metals, had a median error of 26% (0.53 eV; always guessing the measured median gives 15%), too strong in 21 of 26, with the right sign in 48 of 62 changes over 0.1 eV. Whether the flat cluster of six is the lower gave the observed wetting in 50 of 59 pairs, and wrongly said 'wets' in 9 and 'does not wet' in 0, while guessing that metals alone are wetted gets 50. No nitride, silica or passivated face was among these. A search of twice the effort from another seed, on 25 random pairs of this sort, ended over 0.1 eV lower for 8 of 129 structures and as much higher for 1 (by at most 1.2 eV, or 11% of that one's binding against free atoms). It found 6 forms that the first hadn't, and missed 3. With a denser mesh (and a metal one layer thicker) or a wider sheet, the binding per atom of 12 clusters of four against free atoms moved by at most 0.09 eV (2%). Heaped less flat moved by at most 0.11 eV (10% of its mean size), but for one case whose new search missed the lowest heap, by 2.0 eV.", "doubts": ["Some of these results are doubtful; see the notes after them."], "energies_eV": {"heaped less flat, for the whole cluster (positive if flat is lower)": {"r²SCAN+rVV10": 1.72, "RPBE": 1.26, "PBEsol": 1.19}, "binding per atom, against lone adatoms": {"r²SCAN+rVV10": 0.05, "RPBE": -0.07, "PBEsol": 0.04}, "binding of the last atom, against a lone adatom": {"r²SCAN+rVV10": 0.09, "RPBE": -0.14, "PBEsol": 0.07}, "energy per atom over the bulk metal": {"r²SCAN+rVV10": 0.26, "RPBE": -0.11, "PBEsol": 0.47}, "binding per atom, against free atoms": {"r²SCAN+rVV10": 3.56, "RPBE": 2.57, "PBEsol": 3.27}}, "agreement_on_the_sign": {"heaped less flat, for the whole cluster (positive if flat is lower)": "all 3 methods agree", "binding per atom, against lone adatoms": "the methods disagree"}, "structures_in_r²SCAN+rVV10": {"surface_cell_ang": [[11.67, 0.0], [0.0, 11.67]], "flat": {"shape": "a line", "raised_atoms": 0, "distances_between_neighbours_ang": [2.89], "each_atom's_nearest_in_the_slab_ang": ["Zr 2.90, Zr 2.90, N 3.00, N 3.15", "Zr 2.90, Zr 2.90, N 2.99, N 3.15"], "heights_over_the_clean_slab's_highest_atom_but_H_ang": [2.4, 2.4], "largest_move_of_a_slab_atom_but_H_ang": 0.23, "bader_charge_e": -1.34, "atoms'_Hirshfeld_moments_muB": [0.0, 0.0], "moment_of_the_cell_muB": 0.0, "work_function_eV": 3.28, "binding_within_the_cluster_lifted_off_and_frozen_eV": 1.87, "binding_of_that_frozen_cluster_to_the_slab_eV": 5.26, "distance_to_its_periodic_image_ang": 9.4, "atoms_from_its_middle_ang": ["Au -1.20 0.80 0.00", "Au 1.20 -0.80 0.00"], "nearest_slab_atoms_ang": ["Zr 0.47 -2.24 -2.41", "Zr -0.47 2.23 -2.42", "Zr -2.24 -0.43 -2.42", "Zr 2.24 0.42 -2.41", "N 0.00 0.00 -2.63", "N -2.74 1.83 -2.55", "N 2.75 -1.83 -2.54"]}, "heaped": {"shape": "a line", "raised_atoms": 1, "distances_between_neighbours_ang": [2.48], "each_atom's_nearest_in_the_slab_ang": ["N 4.55", "N 2.07"], "heights_over_the_clean_slab's_highest_atom_but_H_ang": [4.42, 1.94], "largest_move_of_a_slab_atom_but_H_ang": 0.13, "bader_charge_e": -0.59, "atoms'_Hirshfeld_moments_muB": [0.0, 0.0], "moment_of_the_cell_muB": 0.0, "work_function_eV": 3.15, "binding_within_the_cluster_lifted_off_and_frozen_eV": 2.47, "binding_of_that_frozen_cluster_to_the_slab_eV": 2.93, "distance_to_its_periodic_image_ang": 11.7, "atoms_from_its_middle_ang": ["Au 0.01 0.01 1.24", "Au -0.01 -0.01 -1.24"], "nearest_slab_atoms_ang": ["N -0.02 -0.03 -3.31", "Zr -0.47 2.27 -3.29", "Zr 2.29 0.43 -3.29", "Zr -2.32 -0.49 -3.29", "Zr 0.44 -2.33 -3.29"]}}, "lone_adatom": {"binding_against_the_free_atom_eV": {"r²SCAN+rVV10": 3.52, "RPBE": 2.64, "PBEsol": 3.23}, "in_r²SCAN+rVV10": {"each_atom's_nearest_in_the_slab_ang": ["Zr 2.91, Zr 2.91, N 3.04, N 3.04"], "heights_over_the_clean_slab's_highest_atom_but_H_ang": [2.4], "largest_move_of_a_slab_atom_but_H_ang": 0.15, "bader_charge_e": -0.73, "atoms'_Hirshfeld_moments_muB": [0.0], "moment_of_the_cell_muB": 0.0, "work_function_eV": 2.89}}, "free_atom's_unpaired_electrons": {"r²SCAN+rVV10": 1.0, "RPBE": 1.0, "PBEsol": 1.0}, "bulk_metal_cohesive_energy_eV": {"r²SCAN+rVV10": 3.82, "RPBE": 2.46, "PBEsol": 3.73}, "clean_slab_in_r²SCAN+rVV10": {"work_function_eV": 2.29}, "notes_on_the_results": {"doubts": ["The program questioned the state or energy of the heaped cluster in r²SCAN+rVV10 (density_in_vacuum), the heaped cluster in RPBE (density_in_vacuum) and the heaped cluster in PBEsol (density_in_vacuum)."]}, "run_times": ["relaxations with a learned potential, and not DFT, 5 runs (105 to 106 atoms): 1 to 5 s each on one shared H100.", "search for a cluster's structures on the learned potential PET-MAD-S v1.6.0, 2 runs (105 to 106 atoms): 190 to 314 s each on 8 vCPUs (AMD EPYC).", "search for a cluster's structures on the learned potential PET-OMat-S v1.0.0, 2 runs (105 to 106 atoms): 176 to 319 s each on 8 vCPUs (AMD EPYC).", "r²SCAN+rVV10 points of a first look at a cluster, in the DFT code, 7 runs (105 to 106 atoms): 110 to 527 s each on 8 vCPUs (AMD EPYC, AMD EPYC 9755, Intel Xeon).", "r²SCAN+rVV10 points of a first look at a cluster (first steps chosen on PET-MAD-S v1.6.0, corrected to them), in the DFT code, 3 runs (106 atoms): 104 to 272 s each on 8 vCPUs (AMD EPYC, AMD EPYC 9755, Intel Xeon).", "r²SCAN+rVV10 points of a first look at a cluster (first steps chosen on PET-OMat-S v1.0.0, corrected to them), in the DFT code, 4 runs (105 to 106 atoms): 238 to 573 s each on 8 vCPUs (AMD EPYC 9755, Intel Xeon).", "r²SCAN+rVV10 points that relax a cluster (first steps chosen on PET-OMat-S v1.0.0, corrected to them), in the DFT code (106 atoms): 277 s on 8 vCPUs (Intel Xeon).", "r²SCAN+rVV10 points that relax a cluster, with the search for lower states (first steps chosen on PET-OMat-S v1.0.0, corrected to them), in the DFT code, 3 runs (105 to 106 atoms): 515 to 1,428 s each on 32 vCPUs (AMD EPYC, AMD EPYC 9755).", "r²SCAN+rVV10 points that relax a cluster, with the search for lower states (first steps chosen on PET-MAD-S v1.6.0, corrected to them), in the DFT code (106 atoms): 2,010 s on 32 vCPUs (AMD EPYC 9755).", "RPBE points that relax a cluster, with the search for lower states (first steps chosen on PET-OMat-S v1.0.0, corrected to them), in the DFT code, 3 runs (105 to 106 atoms): 344 to 394 s each on 32 vCPUs (AMD EPYC).", "PBEsol points that relax a cluster, with the search for lower states (first steps chosen on PET-OMat-S v1.0.0, corrected to them), in the DFT code, 3 runs (105 to 106 atoms): 257 to 751 s each on 32 vCPUs (AMD EPYC, Intel Xeon).", "r²SCAN+rVV10 single points of a cluster lifted off its slab, with the search for lower states, in the DFT code, 2 runs (2 atoms): 47 to 56 s each on 8 vCPUs (AMD EPYC).", "r²SCAN+rVV10 relaxation of a clean slab (104 atoms): 687 s on 16 vCPUs (AMD EPYC).", "test of whether clusters break a slab's bonds, on the learned potential PET-MAD-S v1.6.0 (108 atoms): 71 s on 4 vCPUs (Intel Xeon).", "test of whether clusters break a slab's bonds, on the learned potential PET-OMat-S v1.0.0 (108 atoms): 88 s on 4 vCPUs (AMD EPYC).", "drawing of a cluster's random starts, 14 runs (105 to 110 atoms): 2 to 5 s each on 4 vCPUs (AMD EPYC, Intel Xeon).", "r²SCAN+rVV10 points that relax a cluster, with the search for lower states, in the DFT code (105 atoms): 1,059 s on 32 vCPUs (AMD EPYC 9755).", "RPBE relaxation of a clean slab, 2 runs (104 atoms): 42 to 784 s each on 16 vCPUs (AMD EPYC).", "PBEsol relaxation of a clean slab, 2 runs (104 atoms): 45 to 915 s each on 16 vCPUs (AMD EPYC).", "r²SCAN+rVV10 single point of a clean slab, with the search for lower states, in the DFT code (104 atoms): 641 s on 16 vCPUs (AMD EPYC).", "r²SCAN+rVV10 states of a free atom in the DFT code (1 atoms): 33 s on 8 vCPUs (AMD EPYC).", "r²SCAN+rVV10 relaxation of a bulk metal in the DFT code (1 atoms): 11 s on 8 vCPUs (AMD EPYC).", "RPBE single point of a clean slab, with the search for lower states, in the DFT code (104 atoms): 380 s on 16 vCPUs (AMD EPYC).", "RPBE states of a free atom in the DFT code (1 atoms): 12 s on 8 vCPUs (AMD EPYC).", "RPBE relaxation of a bulk metal in the DFT code (1 atoms): 10 s on 8 vCPUs (AMD EPYC).", "PBEsol single point of a clean slab, with the search for lower states, in the DFT code (104 atoms): 379 s on 16 vCPUs (AMD EPYC).", "PBEsol states of a free atom in the DFT code (1 atoms): 11 s on 8 vCPUs (AMD EPYC).", "PBEsol relaxation of a bulk metal in the DFT code (1 atoms): 8 s on 8 vCPUs (AMD EPYC)."]}